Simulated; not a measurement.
{"formula": "RhNb3Te6", "space_group": "P6_322", "property": "plasma frequency and Fermi velocity", "method": {"name": "r²SCAN", "program": "The DFT code and BoltzTraP2 26.3.1", "known_error": "In our tests on 28 metals, its plasma frequencies missed the measured ones by 13% in the median and were mostly too high, most of all in the magnets Fe and FeSn, at 1.7 and 2.6 times the measured."}, "notes": ["BoltzTraP2 interpolated the bands from 640 irreducible k-points. The sums over the Fermi surface are at 300 K, without spin–orbit coupling. The plasma frequency is Drude's, unscreened. All electrons are taken to have one mean free path λ, which isn't calculated. Correlations that make electrons heavier are left out."], "structure": {"cell": {"a": 6.496, "c": 13.355}, "sites": [["Rh", "2c", "1/3", "2/3", 0.25], ["Nb", "2a", 0, 0, 0], ["Nb", "4f", "1/3", "2/3", 0.4986], ["Te", "12i", 0.0061, 0.334, 0.8664]], "relaxed_in": "r²SCAN", "starting_structure": "a guess, made by putting other elements into a known structure and scaling its cell"}, "values": {"plasma_frequency_eV": 1.1, "rms_fermi_velocity_1e5_m_per_s": 1.31, "resistivity_times_mean_free_path_1e-16_ohm_m2": 60.5, "lowest_plasma_frequency_eV": 1.01, "highest_plasma_frequency_eV": 1.26, "resistivity_times_mean_free_path_along_best_axis_1e-16_ohm_m2": 52.0, "resistivity_times_mean_free_path_along_worst_axis_1e-16_ohm_m2": 65.9}, "ground_state": {"method": "r²SCAN", "program": "dft", "energy_above_hull_meV_per_atom": 53, "magnetic_order": "none"}, "notes_on_the_results": {"notes": ["The plasma frequency is 1.01 eV in the ab plane and 1.26 along c, with a root mean square of 1.10. On their own k-mesh, these sums have 0.66 states per eV and atom at the Fermi level.", "The resistivity times λ is 65.9 × 10⁻¹⁶ Ω m² in the ab plane and 52.0 along c, with a harmonic mean of 60.5."]}, "run_times": {"this_property": ["r²SCAN single point with band energies, 9 runs (20 atoms, 108 k-points): from 28 s (bands at 24 k-points) to 5.0 min (bands at 320 k-points) on 16 vCPUs (Intel Xeon), summing to 23 min.", "BoltzTraP2, band interpolation and Boltzmann transport, 5 runs (20 atoms, 7 bands): from 2 s (24 irreducible k-points) to 7 s (640 irreducible k-points) on 4 vCPUs (AMD EPYC), summing to 16 s.", "Together these used 6.2 vCPU-hours."]}}